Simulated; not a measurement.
{"formula": "Ti5Pd9P7", "space_group": "Amm2", "property": "orbital make-up of the electronic states", "method": {"name": "r²SCAN, with Löwdin's projections of the states", "program": "our DFT code", "known_error": "In our tests on 61 crystals, our DFT code and VASP agreed within 0.05 eV on a centre and 1 point on a share nine times in ten, but another choice of orbitals often changes a share by 10 to 60% of itself, and typically moves a centre by 0.1 eV, or by 0.3 for an early metal's d and 0.7 for a metal's p."}, "notes": ["Our DFT code projects the states on free atoms' orbitals, made orthogonal by Löwdin's method, and our own script averages over energy, so counts and shares are approximate.", "A shell's centre is the mean energy of the middle 80% of its filled states, over all its element's atoms, and its marks are the means around their 10% and 90% points. Its count includes its share of the bonds, so a formally empty shell has one too.", "Energies are from the Fermi level, and states are counted down to −12 eV, or −17 for Ti 3d and P 3p. A shell may have gaps between its marks, so its centre is a mean and needn't be a level. Weight in a distant band can pull a mark far out, and the centre too.", "Densities of states are of both spins, and are converged to about 5%, except beside narrow peaks and in dips. Those at the Fermi level are averaged over about 0.1 eV, so beside a steep edge they take in its tail.", "The rest of the states lies in shells that aren't named, such as most elements' outer s, or in no orbital, as between the atoms. Most metals' empty p shells aren't projected on, so their neighbours' counts and shares take in part of that weight."], "structure": {"cell": {"a": 3.649, "b": 26.096, "c": 6.395}, "sites": [["Ti", "2a", 0, 0, 0], ["Ti", "4d", 0, 0.0873, 0.3709], ["Ti", "4e", 0.5, 0.2299, 0.7439], ["Pd", "2b", 0.5, 0, 0.3552], ["Pd", "4d", 0, 0.1421, 0.8024], ["Pd", "4d", 0, 0.1967, 0.4171], ["Pd", "4e", 0.5, 0.0593, 0.728], ["Pd", "4e", 0.5, 0.1547, 0.1403], ["P", "2a", 0, 0, 0.6074], ["P", "4d", 0, 0.2165, 0.0335], ["P", "4e", 0.5, 0.0654, 0.095], ["P", "4e", 0.5, 0.1437, 0.5519]], "relaxed_in": "r²SCAN", "starting_structure": "a guess, made by putting other elements into another crystal's structure, and relaxing or resizing it with learned potentials"}, "values": {"filled_shells": {"Ti 3d": {"electrons_per_atom": 2.9, "centre_eV": -2.33, "lower_mark_eV": -6.5, "upper_mark_eV": -0.3}, "Pd 4d": {"electrons_per_atom": 9.2, "centre_eV": -3.83, "lower_mark_eV": -6.1, "upper_mark_eV": -1.6}, "P 3p": {"electrons_per_atom": 3.8, "centre_eV": -4.76, "lower_mark_eV": -7.0, "upper_mark_eV": -1.2}}, "states_at_the_fermi_level_per_eV_per_atom": 0.43, "mean_states_per_eV_per_atom_in_ranges_from_the_fermi_level": {"−1.5 to 0 eV": 0.55, "−0.3 to 0 eV": 0.45, "0 to 0.3 eV": 0.45, "0 to 1.5 eV": 0.61}, "shares_at_the_fermi_level_percent": {"Ti 3d": 57, "Pd 4d": 24, "P 3p": 12, "the rest": 8}, "states_at_the_fermi_level_per_eV_per_atom_of_its_element": {"Ti 3d": 1.01, "Pd 4d": 0.24, "P 3p": 0.15}}, "ground_state": {"method": "r²SCAN", "program": "our DFT code", "energy_above_hull_meV_per_atom": 9, "magnetic_order": "none"}, "notes_on_the_results": {"notes": ["Within 1.5 eV of the Fermi level the density of states, per eV and atom and averaged over about 0.1 eV, is highest (1.01) at the upper end of that range. Within 1.5 eV of the Fermi level it is lowest (0.41) at +0.05 eV."]}, "run_times": {"this_property": ["Our DFT code, r²SCAN single point with density of states (21 atoms, 360 k-points, 2,178-point k-mesh for the density of states): 7.5 min on 16 vCPUs (Intel Xeon)."]}}